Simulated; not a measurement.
{"property": "binding of a point defect to a dislocation", "host": "Pt", "host_structure": "fcc", "dislocation": "1/2⟨110⟩ 60° dislocation", "burgers_vector": "1/2⟨110⟩, 2.77 Å long", "line": "⟨110⟩", "glide_plane": "{111}", "defect": "Ar in place of Pt", "series": ["Substitutes for Pt, and its vacancy, at the 1/2⟨110⟩ 60° dislocation in Pt, by defect", "Ar in place of Pt at the dislocations of Pt, by dislocation", "Substitutional Ar at the 1/2⟨110⟩ 60° dislocation in fcc elements, by host"], "definition": "The defect's energy in the perfect crystal less that at its best place found at the core, each over the same cell without it, so that a positive value means attraction. The defect is defined by the atoms added and removed, and may take any shape.", "cell": "A periodic cell of 630 atoms, 8.3 Å long along the line, has two straight dislocations of opposite sign. Each lies 22 Å from the nearest other, and the cell was strained to cancel its mean normal stresses across the line, which leaves shear stresses of up to 0.9 GPa. Like dislocations repeat every 42 Å on a glide plane, which makes a split or spread core narrower than a lone one. One dislocation takes the defect.", "method": "Plane-wave PAW DFT in our DFT code, at 0 K, with no vibrations or spin–orbit coupling. Every run has a cutoff of 330 eV (the middle of its fade, and below the program's default for many elements), with our DFT code's larger frozen core for Pt, and Gaussian smearing of 0.25 eV. PBEsol relaxed the structures, at its own lattice. The values in r²SCAN and RPBE are single points on those, scaled to each one's own volume. Each supercell's energy follows our DFT code's search for lower electronic states, magnetic ones included. The reference is a perfect supercell of 243 atoms with the same length along the line. Forces are under 0.02 eV/Å, with the atoms over 11 Å across the line from the defect held, on a 1×1×2 k-mesh that is shifted by a quarter step. Half-shifted meshes of 2×2×8 and 3×3×8 in the two cells, run from the same moments with no new search, change PBEsol's binding by +0.00 eV, which is added to each method's value. They also decide between places within 0.08 eV.", "search": "At the core the learned potential PET-MAD made 37 relaxations, from unlike sites and from random leaps. DFT relaxed 5 structures: the lowest of those and some sites picked for their strain or bonding. The perfect crystal was searched likewise, with 1 in DFT.", "known_errors": "This kind of calculation narrowly missed its check against measurements. r²SCAN gave 9 of 13 bindings within a factor of 1.5 (median error 18%), while H in Al, N in Fe, O in Ta and Ag in Al were 36 to 70% too weak. Differences between like cases had 13 of 16 signs right, but a median error of 53%, where 50% was allowed. That covers only the hosts Al, Fe, Ni, Cu, Ag, Ta and W. In a test with embedded-atom potentials, this cell bound a vacancy 15% more strongly in Al and 26% more strongly in Cu than a cell over twice as wide. In 5 DFT repeats, a line at least half as long again changed the binding by 0.015 eV (3%) on average. In 11 random cases, a search twice as wide and from another seed changed none by over 0.03 eV (3%). On nine bindings in Al, Cu, Mo and W, eight of them in smaller cells, r²SCAN in VASP differed by 0.012 eV (2%) on average, and by at most 0.035 eV (9%). On 27 in Al, Nb and Ta it differed by 0.029 eV (4%) on average, and most for Fe, whose moments differed too: by 0.12 eV (14%) in Ta, and by 0.23 eV in Nb, where our DFT code found no binding. In 58 tests of r²SCAN, PBEsol and RPBE on small cells, these settings gave forces within 0.5% of those at 600 eV with the default cores.", "binding_energy_eV": {"PBEsol": 1.31, "r²SCAN": 1.82, "RPBE": 1.82}, "agreement": "All find attraction. They span 0.51 eV, or 31% of their mean size.", "by_place": {"about": "PBEsol's binding at each unlike place that it relaxed, on the relaxations' mesh, plus the finer meshes' change of the best place's binding. So the other rows can be 0.1 eV off.", "columns": ["x from the core's middle (Å)", "y", "the clean site's volume (% over the crystal's)", "nearest atoms", "binding (eV)"], "rows": [[-1.9, 1.4, -1.8, "11 Pt at 2.81–3.43 Å", 1.31], [-1.6, 2.0, 7.4, "12 Pt at 2.78–3.26 Å", 1.08], [0.9, 1.9, 7.7, "12 Pt at 2.75–3.41 Å", 1.06], [2.5, 0.2, -0.4, "8 Pt at 2.44–2.93 Å", 0.39], [-7.7, -11.8, -0.2, "12 Pt at 2.78–2.87 Å", -0.03, "between the dislocations"]]}, "structures_in_PBEsol": {"about": "Of the main states. Atoms are given in Å from the guest, with z along the line, and at the core y normal to {111}. The crystal's nearest neighbours are 2.77 Å apart. A Löwdin charge depends on its basis, and suits only a comparison of the two places.", "clean_core": {"atoms_unlike_the_crystal's_by_common_neighbour_analysis_in_2.77_ang_of_line": {"hcp": 4, "other": 3}}, "at_the_core": {"ang_from_the_core's_middle": 2.4, "side": "on the glide plane", "clean_site's_Voronoi_volume_percent_over_the_crystal's": -1.8, "nearest_atoms": "11 Pt at 2.81–3.43 Å", "ang_off_its_site": 1.81, "host_atoms_that_moved_over_0.3_bonds": 6, "Lowdin_charge_e": 0.14, "moment_added_to_the_cell_muB": 0.0, "atoms": ["Ar 0.00 0.00 0.00", "Pt -0.70 2.72 0.17", "Pt -2.84 0.49 0.14", "Pt 1.27 0.39 2.62", "Pt 1.28 0.43 -2.68", "Pt 2.09 -1.86 1.24", "Pt 2.12 -1.84 -1.43", "Pt -2.32 -1.80 -1.27", "Pt -0.13 -1.89 2.68", "Pt -0.14 -1.87 -2.70", "Pt -2.36 -1.82 1.41", "Pt 1.90 2.62 -1.15", "Pt 3.42 0.45 1.11", "Pt -0.64 2.52 -2.57", "Pt 1.95 2.69 1.58", "Pt -2.83 0.49 -2.56", "Pt 3.54 0.42 -1.53", "Pt -0.57 2.60 2.90", "Pt -2.93 0.45 2.82"]}, "in_the_perfect_crystal": {"nearest_atoms": "12 Pt at 2.78–2.82 Å", "ang_off_its_site": 0.0, "host_atoms_that_moved_over_0.3_bonds": 0, "Lowdin_charge_e": 0.24, "moment_added_to_the_cell_muB": 0.0, "atoms": ["Ar 0.00 0.00 0.00", "Pt 0.00 0.00 2.78", "Pt 0.00 0.00 -2.78", "Pt -0.81 2.30 1.40", "Pt 0.82 -2.30 -1.40", "Pt -2.44 0.00 1.41", "Pt -0.81 2.31 -1.41", "Pt 0.81 -2.31 1.41", "Pt 2.45 0.00 -1.41", "Pt -1.63 -2.30 0.00", "Pt 1.63 2.30 0.00", "Pt -2.45 0.00 -1.41", "Pt 2.45 0.00 1.41", "Pt 1.59 2.25 2.76", "Pt -1.59 -2.25 -2.76", "Pt -1.59 -2.25 2.76", "Pt -3.18 2.25 0.00", "Pt 1.59 2.25 -2.76", "Pt 3.18 -2.25 0.00"]}}, "run_times": ["PBEsol relaxation of the host alone in the dipole's cell, with a search for lower electronic states, in our DFT code (630 atoms): 167 s on one H200.", "a search of a defect's sites and shapes, with the learned potential PET-MAD, 2 runs (243 to 630 atoms): 119 to 347 s each on 16 vCPUs (AMD EPYC).", "PBEsol relaxation of the defect in the dipole's cell, with a search for lower electronic states, in our DFT code, 5 runs (630 atoms): 160 to 197 s each on one H100.", "PBEsol relaxation of the host after the guest has left, in the dipole's cell, with a search for lower electronic states, in our DFT code (630 atoms): 206 s on one H100.", "PBEsol single point of the host alone in the dipole's cell, on a finer mesh, in our DFT code (630 atoms): 90 s on one H200.", "PBEsol single point of the defect in the dipole's cell, on a finer mesh, in our DFT code (630 atoms): 165 s on one H100.", "r²SCAN single point of the defect in the dipole's cell, with a search for lower electronic states, in our DFT code (630 atoms): 268 s on one H100.", "r²SCAN single point of the host alone in the dipole's cell, with a search for lower electronic states, in our DFT code (630 atoms): 267 s on one H100.", "RPBE single point of the defect in the dipole's cell, with a search for lower electronic states, in our DFT code (630 atoms): 141 s on one H100.", "RPBE single point of the host alone in the dipole's cell, with a search for lower electronic states, in our DFT code (630 atoms): 136 s on one H100.", "PBEsol relaxation of the host alone in the perfect supercell, with a search for lower electronic states, in our DFT code (243 atoms): 576 s on 16 vCPUs (AMD EPYC).", "PBEsol relaxation of the defect in the perfect supercell, with a search for lower electronic states, in our DFT code (243 atoms): 27 s on one H100.", "PBEsol single point of the host alone in the perfect supercell, on a finer mesh, in our DFT code (243 atoms): 25 s on one H200.", "PBEsol single point of the defect in the perfect supercell, on a finer mesh, in our DFT code (243 atoms): 26 s on one H100.", "r²SCAN single point of the defect in the perfect supercell, with a search for lower electronic states, in our DFT code (243 atoms): 41 s on one H100.", "r²SCAN single point of the host alone in the perfect supercell, with a search for lower electronic states, in our DFT code (243 atoms): 1,167 s on 16 vCPUs (AMD EPYC).", "RPBE single point of the defect in the perfect supercell, with a search for lower electronic states, in our DFT code (243 atoms): 23 s on one H100.", "RPBE single point of the host alone in the perfect supercell, with a search for lower electronic states, in our DFT code (243 atoms): 668 s on 16 vCPUs (AMD EPYC)."]}